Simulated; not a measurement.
{"series": "Thermal ALD from Ir(C2H4)2Cp and NH3", "what_changes": "the film or its face", "about": "These values are gathered from the members' own records, and the series may have further members that aren't given here. A pair of members is compared in the methods that have both. The methods disagree on it if two put it in opposite orders, each by more than any stated margin, and it's otherwise too close to tell if one is within that margin. Signs are counted likewise. A percentage is null where the mean size is within the margin. Agreement between methods doesn't show that they're right.", "quantities": [{"quantity": "the lowest temperature at which the film grows, limited or not, in K", "methods_and_checks": ["Our own mean-field simulations of thermal ALD on one face of the film, every 25 °C from 50 to 650 °C, with rate constants from plane-wave DFT: rev-vdW-DF2's structures and vibrations, and each functional's single points. Doses are 10 Pa of the precursor for 2 s and 100 Pa of each co-reactant for 10 s. optB88-vdW is close kin to rev-vdW-DF2, and RPBE has no dispersion, which can give a molecule a false barrier to landing. The model has only the film's own surface and buries free carbon only where a quantity says so, so it can miss the decomposition that ends a real window. It assumes that by-products never return, so that an uphill cycle can run, that a dose of Si or B limits itself, and that just one layer of a compound film can react in a cycle, and mixes freely. It also assumes that H and a co-reactant's own species don't crowd the precursor's, though in DFT's layers they do. Many windows rest on that, so a note gives rev-vdW-DF2's value with shared crowding where it differs. Each cycle has its own list of steps, whose choice can change a carbon-bearing precursor's growth hundreds of times, and decide whether there is any. A full layer can jam, since a step's products need their whole size in it, which can give a false lack of growth. Growth can be very sensitive to those sizes: making one residue 7% smaller cut one cycle's a hundredfold, and giving fragments that differ only in H their own sizes, in place of one, moved some onsets by over 200 K, in several functionals alike. Growth counts as the film's where it's near its composition, the precursor doesn't go on depositing with its residues, and no one foreign solid stays favoured, with over one atom a nm² of its foreign elements on the face, through all the doses (in unlimited growth, the precursor's) of the last cycle, or of most of the last ones where they swing. One usually is after some dose, so a real film may be impure. Growth doesn't count as self-limited where a longer dose of the precursor, or of a co-reactant with Al or Zn, was found to raise the deposit steeply, to several layers. All four functionals put every checked deposition from a halide, a carbonyl or RuO4 too far uphill, by about half of its enthalpy's mean size, so a lack of growth, or etching, may be false even where they agree. This model missed our pass mark against published processes (70% of each outcome right, and temperatures within 50 K, better than guessing their median and 75% in order). So did an earlier version, whose cases guided its changes. It ran at its own doses, on flat faces, and is fitted to no case, but wasn't built blind to any. Growth counted, self-limited or not, at any temperature that the paper tried, unless one foreign solid stayed favoured. The figures are rev-vdW-DF2's. Its new cases are too few for a pass. Of 6 processes that grew the metal, it grew it in 3, but all of those are just old cases with one more dose. In 6 that grew an oxide or a nitride, it grew no metal, but nothing else either. For 7 precursors, its temperatures of decomposition were a mean 219 K from the published ones (42% of the absolute temperature; +162 K with its sign), or 120 K (23%; +40 K) if their carbon can become graphite, against 85 K for guessing their median. Many of the published ones are only upper bounds, and one is disputed. On the old cases, which are no test of the changes, it grew the metal in 19 of the 24 that did (RPBE in 4, and rev-vdW-DF2 in 2 if every adsorbate crowds every other), and wrongly in 3 of the 11 that didn't. It was off by 78 K (16%; +58 K) in 18 lowest reported temperatures of growth, against 47 K for guessing, and by 267 K (50%; +255 K) in 8 of decomposition, or 126 K (24%; +37 K) with graphite, against 86 K. Temperatures outside 50 to 650 °C count as those ends, and without graphite 9 of the 15 precursors didn't decompose below 650 °C. Most of the processes that grew the metal burn the ligands of Ru, Rh or Ir, and none confirms the model's growth from a chloride, or of a silicide or an aluminide. The model also missed our pass mark on published processes for Co, Cu, Ni, Pt, W and four nitrides, with no silicide or aluminide among them. They were listed beforehand, but the model was then changed after runs on closely related cycles, and a few weren't calculated. In rev-vdW-DF2 it grew the metal in 13 of 15 that did (7 if every adsorbate crowds every other, and 4 in RPBE), though two of those were only a Cu precursor's own decomposition. The count stayed at 13 until more of nitrogen's steps were added, which made it 14, but that came after these results had been seen, so the gain is no test. It grew the metal in just 2 of 12 more that had been set aside as poorer tests. It grew a conducting nitride in 2 of 10 that did, and only from 450 °C. Of 28 that gave an oxide, another nitride or nothing, it wrongly grew the conductor in 11 (4 with that crowding), and nothing in 14. With O₂ or O₃ as the only co-reactant, all 12 processes of Co, Cu, Ni and W really gave oxides, but it gave the metal in 7. It was off by a mean 122 K (23% of the absolute temperature; +89 K with its sign) in 11 lowest reported temperatures of growth, most of all on the nitrides, against 79 K for guessing their median. In 11 temperatures of decomposition, many only bounds and none on Cu or Ni, it was off by 264 K (51%; +264 K), or 135 K (26%; +84 K) with graphite, against 66 K. Those figures count as 650 °C the 2 that didn't grow below that, and the 7 that didn't decompose (1 with graphite)."], "members": [{"member": "Ir(100)", "note": "None up to 923 K in RPBE. With shared crowding, none. The cycles already deposit from 598 K in optB88-vdW (solid C), and only the favouring of that solid keeps this from counting. How much of it would form wasn't calculated. At 375 °C rev-vdW-DF2 favours solid C after Ir(C2H4)2Cp, by 1.01 eV an atom. The model keeps such atoms on top, for another dose to remove, so a real film may be less pure, or that solid. The precursor's carbon has no sink in the model's main runs, so any that stays shuts the face, and limits the growth by assumption. A lack of deposition by the precursor alone, or a window's upper end, is therefore no sign that it's stable. In the other limit, if its carbon can also become graphite with no barrier, which may be too easy, the precursor alone first goes on depositing at 250 °C in rev-vdW-DF2. Only bare C atoms and chains become graphite, so any other fragments can jam the face, and delay that by over 100 K. At 325 to 350 °C in rev-vdW-DF2; 300 to 325 °C in optB88-vdW the cycles don't settle, but swing, and their mean is given. Such swings need the model's uniform layer, and may not be real.", "rev-vdW-DF2": 623.0, "r²SCAN+rVV10": 648.0, "optB88-vdW": 623.0}, {"member": "Ir(111)", "note": "None up to 923 K in RPBE. With shared crowding, 773 K. The cycles already deposit from 648 K in optB88-vdW (solid C), and only the favouring of that solid keeps this from counting. How much of it would form wasn't calculated. At 400 °C rev-vdW-DF2 favours solid C after Ir(C2H4)2Cp, by 0.79 eV an atom. The model keeps such atoms on top, for another dose to remove, so a real film may be less pure, or that solid. The precursor's carbon has no sink in the model's main runs, so any that stays shuts the face, and limits the growth by assumption. A lack of deposition by the precursor alone, or a window's upper end, is therefore no sign that it's stable. In the other limit, if its carbon can also become graphite with no barrier, which may be too easy, the precursor alone first goes on depositing at 400 °C in rev-vdW-DF2. Only bare C atoms and chains become graphite, so any other fragments can jam the face, and delay that by over 100 K.", "rev-vdW-DF2": 673.0, "r²SCAN+rVV10": 673.0, "optB88-vdW": 673.0}, {"member": "Ir(211)", "note": "With shared crowding, 848 K. The cycles already deposit from 348 K in rev-vdW-DF2 (solid C), 348 K in optB88-vdW (solid C) and 473 K in RPBE (solid C), and only the favouring of that solid keeps this from counting. How much of it would form wasn't calculated. At 350 °C rev-vdW-DF2 favours solid C after Ir(C2H4)2Cp, by 1.11 eV an atom. The model keeps such atoms on top, for another dose to remove, so a real film may be less pure, or that solid. In the model all sites are alike, and each fragment and top has the best place that was found, so on this face every site can act as the step's edge, and the terraces have no paths of their own. As the precursor lands, a ligand already lets go of much of its hold on the metal, so its binding includes that, and its first barriers aren't those of the whole molecule. Whether a search finds such a form is partly chance, and can make similar precursors' binding differ by over 2 eV. The precursor's carbon has no sink in the model's main runs, so any that stays shuts the face, and limits the growth by assumption. A lack of deposition by the precursor alone, or a window's upper end, is therefore no sign that it's stable. In the other limit, if its carbon can also become graphite with no barrier, which may be too easy, the precursor alone first goes on depositing at 400 °C in rev-vdW-DF2. Only bare C atoms and chains become graphite, so any other fragments can jam the face, and delay that by over 100 K. ", "rev-vdW-DF2": 573.0, "r²SCAN+rVV10": 623.0, "optB88-vdW": 573.0, "RPBE": 598.0}], "agreement": {"margin": 25.0, "all methods but RPBE": {"on_each_member's_sign": {"agree": 3, "disagree": 0}, "on_each_pair's_order": {"agree": 1, "disagree": 0, "too_close_to_tell": 2}}, "all methods": {"on_each_member's_sign": {"agree": 3, "disagree": 0}, "on_each_pair's_order": {"agree": 1, "disagree": 0, "too_close_to_tell": 2}}, "r²SCAN+rVV10 against rev-vdW-DF2": {"on_each_member's_sign": {"agree": 3, "disagree": 0}, "on_each_pair's_order": {"agree": 1, "disagree": 0, "too_close_to_tell": 2}, "mean_difference": 25.0, "mean_absolute_difference_as_percent_of_the_mean_size": 4.0, "mean_absolute_difference_in_changes_between_members_as_percent_of_their_mean_size": 50.0}, "optB88-vdW against rev-vdW-DF2": {"on_each_member's_sign": {"agree": 3, "disagree": 0}, "on_each_pair's_order": {"agree": 3, "disagree": 0}, "mean_difference": 0.0, "mean_absolute_difference_as_percent_of_the_mean_size": 0.0, "mean_absolute_difference_in_changes_between_members_as_percent_of_their_mean_size": 0.0}}}, {"quantity": "the lowest temperature at which one dose of the precursor by itself leaves a C atom a nm² in broken ligands, in K", "methods_and_checks": ["Our own mean-field simulations of thermal ALD on one face of the film, every 25 °C from 50 to 650 °C, with rate constants from plane-wave DFT: rev-vdW-DF2's structures and vibrations, and each functional's single points. Doses are 10 Pa of the precursor for 2 s and 100 Pa of each co-reactant for 10 s. optB88-vdW is close kin to rev-vdW-DF2, and RPBE has no dispersion, which can give a molecule a false barrier to landing. The model has only the film's own surface and buries free carbon only where a quantity says so, so it can miss the decomposition that ends a real window. It assumes that by-products never return, so that an uphill cycle can run, that a dose of Si or B limits itself, and that just one layer of a compound film can react in a cycle, and mixes freely. It also assumes that H and a co-reactant's own species don't crowd the precursor's, though in DFT's layers they do. Many windows rest on that, so a note gives rev-vdW-DF2's value with shared crowding where it differs. Each cycle has its own list of steps, whose choice can change a carbon-bearing precursor's growth hundreds of times, and decide whether there is any. A full layer can jam, since a step's products need their whole size in it, which can give a false lack of growth. Growth can be very sensitive to those sizes: making one residue 7% smaller cut one cycle's a hundredfold, and giving fragments that differ only in H their own sizes, in place of one, moved some onsets by over 200 K, in several functionals alike. Growth counts as the film's where it's near its composition, the precursor doesn't go on depositing with its residues, and no one foreign solid stays favoured, with over one atom a nm² of its foreign elements on the face, through all the doses (in unlimited growth, the precursor's) of the last cycle, or of most of the last ones where they swing. One usually is after some dose, so a real film may be impure. Growth doesn't count as self-limited where a longer dose of the precursor, or of a co-reactant with Al or Zn, was found to raise the deposit steeply, to several layers. All four functionals put every checked deposition from a halide, a carbonyl or RuO4 too far uphill, by about half of its enthalpy's mean size, so a lack of growth, or etching, may be false even where they agree. This model missed our pass mark against published processes (70% of each outcome right, and temperatures within 50 K, better than guessing their median and 75% in order). So did an earlier version, whose cases guided its changes. It ran at its own doses, on flat faces, and is fitted to no case, but wasn't built blind to any. Growth counted, self-limited or not, at any temperature that the paper tried, unless one foreign solid stayed favoured. The figures are rev-vdW-DF2's. Its new cases are too few for a pass. Of 6 processes that grew the metal, it grew it in 3, but all of those are just old cases with one more dose. In 6 that grew an oxide or a nitride, it grew no metal, but nothing else either. For 7 precursors, its temperatures of decomposition were a mean 219 K from the published ones (42% of the absolute temperature; +162 K with its sign), or 120 K (23%; +40 K) if their carbon can become graphite, against 85 K for guessing their median. Many of the published ones are only upper bounds, and one is disputed. On the old cases, which are no test of the changes, it grew the metal in 19 of the 24 that did (RPBE in 4, and rev-vdW-DF2 in 2 if every adsorbate crowds every other), and wrongly in 3 of the 11 that didn't. It was off by 78 K (16%; +58 K) in 18 lowest reported temperatures of growth, against 47 K for guessing, and by 267 K (50%; +255 K) in 8 of decomposition, or 126 K (24%; +37 K) with graphite, against 86 K. Temperatures outside 50 to 650 °C count as those ends, and without graphite 9 of the 15 precursors didn't decompose below 650 °C. Most of the processes that grew the metal burn the ligands of Ru, Rh or Ir, and none confirms the model's growth from a chloride, or of a silicide or an aluminide. The model also missed our pass mark on published processes for Co, Cu, Ni, Pt, W and four nitrides, with no silicide or aluminide among them. They were listed beforehand, but the model was then changed after runs on closely related cycles, and a few weren't calculated. In rev-vdW-DF2 it grew the metal in 13 of 15 that did (7 if every adsorbate crowds every other, and 4 in RPBE), though two of those were only a Cu precursor's own decomposition. The count stayed at 13 until more of nitrogen's steps were added, which made it 14, but that came after these results had been seen, so the gain is no test. It grew the metal in just 2 of 12 more that had been set aside as poorer tests. It grew a conducting nitride in 2 of 10 that did, and only from 450 °C. Of 28 that gave an oxide, another nitride or nothing, it wrongly grew the conductor in 11 (4 with that crowding), and nothing in 14. With O₂ or O₃ as the only co-reactant, all 12 processes of Co, Cu, Ni and W really gave oxides, but it gave the metal in 7. It was off by a mean 122 K (23% of the absolute temperature; +89 K with its sign) in 11 lowest reported temperatures of growth, most of all on the nitrides, against 79 K for guessing their median. In 11 temperatures of decomposition, many only bounds and none on Cu or Ni, it was off by 264 K (51%; +264 K), or 135 K (26%; +84 K) with graphite, against 66 K. Those figures count as 650 °C the 2 that didn't grow below that, and the 7 that didn't decompose (1 with graphite)."], "members": [{"member": "Ir(100)", "note": "None up to 923 K in RPBE. Perhaps lower in rev-vdW-DF2, r²SCAN+rVV10 and optB88-vdW. The precursor's carbon has no sink in the model's main runs, so any that stays shuts the face, and limits the growth by assumption. A lack of deposition by the precursor alone, or a window's upper end, is therefore no sign that it's stable. In the other limit, if its carbon can also become graphite with no barrier, which may be too easy, the precursor alone first goes on depositing at 250 °C in rev-vdW-DF2. Only bare C atoms and chains become graphite, so any other fragments can jam the face, and delay that by over 100 K.", "rev-vdW-DF2": 323.0, "r²SCAN+rVV10": 323.0, "optB88-vdW": 323.0}, {"member": "Ir(111)", "note": "None up to 923 K in RPBE. Perhaps lower in rev-vdW-DF2, r²SCAN+rVV10 and optB88-vdW. The precursor's carbon has no sink in the model's main runs, so any that stays shuts the face, and limits the growth by assumption. A lack of deposition by the precursor alone, or a window's upper end, is therefore no sign that it's stable. In the other limit, if its carbon can also become graphite with no barrier, which may be too easy, the precursor alone first goes on depositing at 400 °C in rev-vdW-DF2. Only bare C atoms and chains become graphite, so any other fragments can jam the face, and delay that by over 100 K.", "rev-vdW-DF2": 323.0, "r²SCAN+rVV10": 323.0, "optB88-vdW": 323.0}, {"member": "Ir(211)", "note": "Perhaps lower in rev-vdW-DF2, r²SCAN+rVV10, optB88-vdW and RPBE. In the model all sites are alike, and each fragment and top has the best place that was found, so on this face every site can act as the step's edge, and the terraces have no paths of their own. As the precursor lands, a ligand already lets go of much of its hold on the metal, so its binding includes that, and its first barriers aren't those of the whole molecule. Whether a search finds such a form is partly chance, and can make similar precursors' binding differ by over 2 eV. The precursor's carbon has no sink in the model's main runs, so any that stays shuts the face, and limits the growth by assumption. A lack of deposition by the precursor alone, or a window's upper end, is therefore no sign that it's stable. In the other limit, if its carbon can also become graphite with no barrier, which may be too easy, the precursor alone first goes on depositing at 400 °C in rev-vdW-DF2. Only bare C atoms and chains become graphite, so any other fragments can jam the face, and delay that by over 100 K.", "rev-vdW-DF2": 323.0, "r²SCAN+rVV10": 323.0, "optB88-vdW": 323.0, "RPBE": 323.0}], "agreement": {"margin": 25.0, "all methods but RPBE": {"on_each_member's_sign": {"agree": 3, "disagree": 0}, "on_each_pair's_order": {"agree": 0, "disagree": 0, "too_close_to_tell": 3}}, "all methods": {"on_each_member's_sign": {"agree": 3, "disagree": 0}, "on_each_pair's_order": {"agree": 0, "disagree": 0, "too_close_to_tell": 3}}, "r²SCAN+rVV10 against rev-vdW-DF2": {"on_each_member's_sign": {"agree": 3, "disagree": 0}, "on_each_pair's_order": {"agree": 0, "disagree": 0, "too_close_to_tell": 3}, "mean_difference": 0.0, "mean_absolute_difference_as_percent_of_the_mean_size": 0.0, "mean_absolute_difference_in_changes_between_members_as_percent_of_their_mean_size": null}, "optB88-vdW against rev-vdW-DF2": {"on_each_member's_sign": {"agree": 3, "disagree": 0}, "on_each_pair's_order": {"agree": 0, "disagree": 0, "too_close_to_tell": 3}, "mean_difference": 0.0, "mean_absolute_difference_as_percent_of_the_mean_size": 0.0, "mean_absolute_difference_in_changes_between_members_as_percent_of_their_mean_size": null}}}, {"quantity": "the lowest temperature at which the precursor by itself goes on depositing if its carbon can also become graphite with no barrier, in K", "methods_and_checks": ["Our own mean-field simulations of thermal ALD on one face of the film, every 25 °C from 50 to 650 °C, with rate constants from plane-wave DFT: rev-vdW-DF2's structures and vibrations, and each functional's single points. Doses are 10 Pa of the precursor for 2 s and 100 Pa of each co-reactant for 10 s. optB88-vdW is close kin to rev-vdW-DF2, and RPBE has no dispersion, which can give a molecule a false barrier to landing. The model has only the film's own surface and buries free carbon only where a quantity says so, so it can miss the decomposition that ends a real window. It assumes that by-products never return, so that an uphill cycle can run, that a dose of Si or B limits itself, and that just one layer of a compound film can react in a cycle, and mixes freely. It also assumes that H and a co-reactant's own species don't crowd the precursor's, though in DFT's layers they do. Many windows rest on that, so a note gives rev-vdW-DF2's value with shared crowding where it differs. Each cycle has its own list of steps, whose choice can change a carbon-bearing precursor's growth hundreds of times, and decide whether there is any. A full layer can jam, since a step's products need their whole size in it, which can give a false lack of growth. Growth can be very sensitive to those sizes: making one residue 7% smaller cut one cycle's a hundredfold, and giving fragments that differ only in H their own sizes, in place of one, moved some onsets by over 200 K, in several functionals alike. Growth counts as the film's where it's near its composition, the precursor doesn't go on depositing with its residues, and no one foreign solid stays favoured, with over one atom a nm² of its foreign elements on the face, through all the doses (in unlimited growth, the precursor's) of the last cycle, or of most of the last ones where they swing. One usually is after some dose, so a real film may be impure. Growth doesn't count as self-limited where a longer dose of the precursor, or of a co-reactant with Al or Zn, was found to raise the deposit steeply, to several layers. All four functionals put every checked deposition from a halide, a carbonyl or RuO4 too far uphill, by about half of its enthalpy's mean size, so a lack of growth, or etching, may be false even where they agree. This model missed our pass mark against published processes (70% of each outcome right, and temperatures within 50 K, better than guessing their median and 75% in order). So did an earlier version, whose cases guided its changes. It ran at its own doses, on flat faces, and is fitted to no case, but wasn't built blind to any. Growth counted, self-limited or not, at any temperature that the paper tried, unless one foreign solid stayed favoured. The figures are rev-vdW-DF2's. Its new cases are too few for a pass. Of 6 processes that grew the metal, it grew it in 3, but all of those are just old cases with one more dose. In 6 that grew an oxide or a nitride, it grew no metal, but nothing else either. For 7 precursors, its temperatures of decomposition were a mean 219 K from the published ones (42% of the absolute temperature; +162 K with its sign), or 120 K (23%; +40 K) if their carbon can become graphite, against 85 K for guessing their median. Many of the published ones are only upper bounds, and one is disputed. On the old cases, which are no test of the changes, it grew the metal in 19 of the 24 that did (RPBE in 4, and rev-vdW-DF2 in 2 if every adsorbate crowds every other), and wrongly in 3 of the 11 that didn't. It was off by 78 K (16%; +58 K) in 18 lowest reported temperatures of growth, against 47 K for guessing, and by 267 K (50%; +255 K) in 8 of decomposition, or 126 K (24%; +37 K) with graphite, against 86 K. Temperatures outside 50 to 650 °C count as those ends, and without graphite 9 of the 15 precursors didn't decompose below 650 °C. Most of the processes that grew the metal burn the ligands of Ru, Rh or Ir, and none confirms the model's growth from a chloride, or of a silicide or an aluminide. The model also missed our pass mark on published processes for Co, Cu, Ni, Pt, W and four nitrides, with no silicide or aluminide among them. They were listed beforehand, but the model was then changed after runs on closely related cycles, and a few weren't calculated. In rev-vdW-DF2 it grew the metal in 13 of 15 that did (7 if every adsorbate crowds every other, and 4 in RPBE), though two of those were only a Cu precursor's own decomposition. The count stayed at 13 until more of nitrogen's steps were added, which made it 14, but that came after these results had been seen, so the gain is no test. It grew the metal in just 2 of 12 more that had been set aside as poorer tests. It grew a conducting nitride in 2 of 10 that did, and only from 450 °C. Of 28 that gave an oxide, another nitride or nothing, it wrongly grew the conductor in 11 (4 with that crowding), and nothing in 14. With O₂ or O₃ as the only co-reactant, all 12 processes of Co, Cu, Ni and W really gave oxides, but it gave the metal in 7. It was off by a mean 122 K (23% of the absolute temperature; +89 K with its sign) in 11 lowest reported temperatures of growth, most of all on the nitrides, against 79 K for guessing their median. In 11 temperatures of decomposition, many only bounds and none on Cu or Ni, it was off by 264 K (51%; +264 K), or 135 K (26%; +84 K) with graphite, against 66 K. Those figures count as 650 °C the 2 that didn't grow below that, and the 7 that didn't decompose (1 with graphite)."], "members": [{"member": "Ir(100)", "note": "No temperature can be given in RPBE. With shared crowding, 573 K. The precursor's carbon has no sink in the model's main runs, so any that stays shuts the face, and limits the growth by assumption. A lack of deposition by the precursor alone, or a window's upper end, is therefore no sign that it's stable. In the other limit, if its carbon can also become graphite with no barrier, which may be too easy, the precursor alone first goes on depositing at 250 °C in rev-vdW-DF2. Only bare C atoms and chains become graphite, so any other fragments can jam the face, and delay that by over 100 K.", "rev-vdW-DF2": 523.0, "r²SCAN+rVV10": 573.0, "optB88-vdW": 523.0}, {"member": "Ir(111)", "note": "No temperature can be given in RPBE. The precursor's carbon has no sink in the model's main runs, so any that stays shuts the face, and limits the growth by assumption. A lack of deposition by the precursor alone, or a window's upper end, is therefore no sign that it's stable. In the other limit, if its carbon can also become graphite with no barrier, which may be too easy, the precursor alone first goes on depositing at 400 °C in rev-vdW-DF2. Only bare C atoms and chains become graphite, so any other fragments can jam the face, and delay that by over 100 K.", "rev-vdW-DF2": 673.0, "r²SCAN+rVV10": 698.0, "optB88-vdW": 673.0}, {"member": "Ir(211)", "note": "Perhaps lower in r²SCAN+rVV10. In the model all sites are alike, and each fragment and top has the best place that was found, so on this face every site can act as the step's edge, and the terraces have no paths of their own. As the precursor lands, a ligand already lets go of much of its hold on the metal, so its binding includes that, and its first barriers aren't those of the whole molecule. Whether a search finds such a form is partly chance, and can make similar precursors' binding differ by over 2 eV. The precursor's carbon has no sink in the model's main runs, so any that stays shuts the face, and limits the growth by assumption. A lack of deposition by the precursor alone, or a window's upper end, is therefore no sign that it's stable. In the other limit, if its carbon can also become graphite with no barrier, which may be too easy, the precursor alone first goes on depositing at 400 °C in rev-vdW-DF2. Only bare C atoms and chains become graphite, so any other fragments can jam the face, and delay that by over 100 K.", "rev-vdW-DF2": 673.0, "r²SCAN+rVV10": 323.0, "optB88-vdW": 673.0, "RPBE": 623.0}], "agreement": {"margin": 25.0, "all methods but RPBE": {"on_each_member's_sign": {"agree": 3, "disagree": 0}, "on_each_pair's_order": {"agree": 1, "disagree": 1, "too_close_to_tell": 1}}, "all methods": {"on_each_member's_sign": {"agree": 3, "disagree": 0}, "on_each_pair's_order": {"agree": 1, "disagree": 1, "too_close_to_tell": 1}}, "r²SCAN+rVV10 against rev-vdW-DF2": {"on_each_member's_sign": {"agree": 3, "disagree": 0}, "on_each_pair's_order": {"agree": 1, "disagree": 1, "too_close_to_tell": 1}, "mean_difference": -91.7, "mean_absolute_difference_as_percent_of_the_mean_size": 22.7, "mean_absolute_difference_in_changes_between_members_as_percent_of_their_mean_size": 266.7}, "optB88-vdW against rev-vdW-DF2": {"on_each_member's_sign": {"agree": 3, "disagree": 0}, "on_each_pair's_order": {"agree": 2, "disagree": 0, "too_close_to_tell": 1}, "mean_difference": 0.0, "mean_absolute_difference_as_percent_of_the_mean_size": 0.0, "mean_absolute_difference_in_changes_between_members_as_percent_of_their_mean_size": 0.0}}}, {"quantity": "the width of the film's window of self-limited growth up to 400 °C, in K (25 for each temperature in it)", "methods_and_checks": ["Our own mean-field simulations of thermal ALD on one face of the film, every 25 °C from 50 to 650 °C, with rate constants from plane-wave DFT: rev-vdW-DF2's structures and vibrations, and each functional's single points. Doses are 10 Pa of the precursor for 2 s and 100 Pa of each co-reactant for 10 s. optB88-vdW is close kin to rev-vdW-DF2, and RPBE has no dispersion, which can give a molecule a false barrier to landing. The model has only the film's own surface and buries free carbon only where a quantity says so, so it can miss the decomposition that ends a real window. It assumes that by-products never return, so that an uphill cycle can run, that a dose of Si or B limits itself, and that just one layer of a compound film can react in a cycle, and mixes freely. It also assumes that H and a co-reactant's own species don't crowd the precursor's, though in DFT's layers they do. Many windows rest on that, so a note gives rev-vdW-DF2's value with shared crowding where it differs. Each cycle has its own list of steps, whose choice can change a carbon-bearing precursor's growth hundreds of times, and decide whether there is any. A full layer can jam, since a step's products need their whole size in it, which can give a false lack of growth. Growth can be very sensitive to those sizes: making one residue 7% smaller cut one cycle's a hundredfold, and giving fragments that differ only in H their own sizes, in place of one, moved some onsets by over 200 K, in several functionals alike. Growth counts as the film's where it's near its composition, the precursor doesn't go on depositing with its residues, and no one foreign solid stays favoured, with over one atom a nm² of its foreign elements on the face, through all the doses (in unlimited growth, the precursor's) of the last cycle, or of most of the last ones where they swing. One usually is after some dose, so a real film may be impure. Growth doesn't count as self-limited where a longer dose of the precursor, or of a co-reactant with Al or Zn, was found to raise the deposit steeply, to several layers. All four functionals put every checked deposition from a halide, a carbonyl or RuO4 too far uphill, by about half of its enthalpy's mean size, so a lack of growth, or etching, may be false even where they agree. This model missed our pass mark against published processes (70% of each outcome right, and temperatures within 50 K, better than guessing their median and 75% in order). So did an earlier version, whose cases guided its changes. It ran at its own doses, on flat faces, and is fitted to no case, but wasn't built blind to any. Growth counted, self-limited or not, at any temperature that the paper tried, unless one foreign solid stayed favoured. The figures are rev-vdW-DF2's. Its new cases are too few for a pass. Of 6 processes that grew the metal, it grew it in 3, but all of those are just old cases with one more dose. In 6 that grew an oxide or a nitride, it grew no metal, but nothing else either. For 7 precursors, its temperatures of decomposition were a mean 219 K from the published ones (42% of the absolute temperature; +162 K with its sign), or 120 K (23%; +40 K) if their carbon can become graphite, against 85 K for guessing their median. Many of the published ones are only upper bounds, and one is disputed. On the old cases, which are no test of the changes, it grew the metal in 19 of the 24 that did (RPBE in 4, and rev-vdW-DF2 in 2 if every adsorbate crowds every other), and wrongly in 3 of the 11 that didn't. It was off by 78 K (16%; +58 K) in 18 lowest reported temperatures of growth, against 47 K for guessing, and by 267 K (50%; +255 K) in 8 of decomposition, or 126 K (24%; +37 K) with graphite, against 86 K. Temperatures outside 50 to 650 °C count as those ends, and without graphite 9 of the 15 precursors didn't decompose below 650 °C. Most of the processes that grew the metal burn the ligands of Ru, Rh or Ir, and none confirms the model's growth from a chloride, or of a silicide or an aluminide. The model also missed our pass mark on published processes for Co, Cu, Ni, Pt, W and four nitrides, with no silicide or aluminide among them. They were listed beforehand, but the model was then changed after runs on closely related cycles, and a few weren't calculated. In rev-vdW-DF2 it grew the metal in 13 of 15 that did (7 if every adsorbate crowds every other, and 4 in RPBE), though two of those were only a Cu precursor's own decomposition. The count stayed at 13 until more of nitrogen's steps were added, which made it 14, but that came after these results had been seen, so the gain is no test. It grew the metal in just 2 of 12 more that had been set aside as poorer tests. It grew a conducting nitride in 2 of 10 that did, and only from 450 °C. Of 28 that gave an oxide, another nitride or nothing, it wrongly grew the conductor in 11 (4 with that crowding), and nothing in 14. With O₂ or O₃ as the only co-reactant, all 12 processes of Co, Cu, Ni and W really gave oxides, but it gave the metal in 7. It was off by a mean 122 K (23% of the absolute temperature; +89 K with its sign) in 11 lowest reported temperatures of growth, most of all on the nitrides, against 79 K for guessing their median. In 11 temperatures of decomposition, many only bounds and none on Cu or Ni, it was off by 264 K (51%; +264 K), or 135 K (26%; +84 K) with graphite, against 66 K. Those figures count as 650 °C the 2 that didn't grow below that, and the 7 that didn't decompose (1 with graphite)."], "members": [{"member": "Ir(100)", "note": "With shared crowding, 0 K. The precursor's own deposition leaves 0 K of rev-vdW-DF2's window if its carbon can also become graphite with no barrier. At 375 °C rev-vdW-DF2 favours solid C after Ir(C2H4)2Cp, by 1.01 eV an atom. The model keeps such atoms on top, for another dose to remove, so a real film may be less pure, or that solid. The precursor's carbon has no sink in the model's main runs, so any that stays shuts the face, and limits the growth by assumption. A lack of deposition by the precursor alone, or a window's upper end, is therefore no sign that it's stable. In the other limit, if its carbon can also become graphite with no barrier, which may be too easy, the precursor alone first goes on depositing at 250 °C in rev-vdW-DF2. Only bare C atoms and chains become graphite, so any other fragments can jam the face, and delay that by over 100 K. At 325 to 350 °C in rev-vdW-DF2; 300 to 325 °C in optB88-vdW the cycles don't settle, but swing, and their mean is given. Such swings need the model's uniform layer, and may not be real.", "rev-vdW-DF2": 75.0, "r²SCAN+rVV10": 50.0, "optB88-vdW": 75.0, "RPBE": 0.0}, {"member": "Ir(111)", "note": "With shared crowding, 0 K. The precursor's own deposition leaves 0 K of rev-vdW-DF2's window if its carbon can also become graphite with no barrier. At 400 °C rev-vdW-DF2 favours solid C after Ir(C2H4)2Cp, by 0.79 eV an atom. The model keeps such atoms on top, for another dose to remove, so a real film may be less pure, or that solid. The precursor's carbon has no sink in the model's main runs, so any that stays shuts the face, and limits the growth by assumption. A lack of deposition by the precursor alone, or a window's upper end, is therefore no sign that it's stable. In the other limit, if its carbon can also become graphite with no barrier, which may be too easy, the precursor alone first goes on depositing at 400 °C in rev-vdW-DF2. Only bare C atoms and chains become graphite, so any other fragments can jam the face, and delay that by over 100 K.", "rev-vdW-DF2": 25.0, "r²SCAN+rVV10": 25.0, "optB88-vdW": 25.0, "RPBE": 0.0}, {"member": "Ir(211)", "note": "With shared crowding, 0 K. The precursor's own deposition leaves 100 K of rev-vdW-DF2's window if its carbon can also become graphite with no barrier. At 350 °C rev-vdW-DF2 favours solid C after Ir(C2H4)2Cp, by 1.11 eV an atom. The model keeps such atoms on top, for another dose to remove, so a real film may be less pure, or that solid. In the model all sites are alike, and each fragment and top has the best place that was found, so on this face every site can act as the step's edge, and the terraces have no paths of their own. As the precursor lands, a ligand already lets go of much of its hold on the metal, so its binding includes that, and its first barriers aren't those of the whole molecule. Whether a search finds such a form is partly chance, and can make similar precursors' binding differ by over 2 eV. The precursor's carbon has no sink in the model's main runs, so any that stays shuts the face, and limits the growth by assumption. A lack of deposition by the precursor alone, or a window's upper end, is therefore no sign that it's stable. In the other limit, if its carbon can also become graphite with no barrier, which may be too easy, the precursor alone first goes on depositing at 400 °C in rev-vdW-DF2. Only bare C atoms and chains become graphite, so any other fragments can jam the face, and delay that by over 100 K. ", "rev-vdW-DF2": 125.0, "r²SCAN+rVV10": 75.0, "optB88-vdW": 125.0, "RPBE": 100.0}], "agreement": {"margin": 25.0, "all methods but RPBE": {"on_each_member's_sign": {"agree": 2, "disagree": 0, "too_close_to_tell": 1}, "on_each_pair's_order": {"agree": 1, "disagree": 0, "too_close_to_tell": 2}}, "all methods": {"on_each_member's_sign": {"agree": 1, "disagree": 0, "too_close_to_tell": 2}, "on_each_pair's_order": {"agree": 1, "disagree": 0, "too_close_to_tell": 2}}, "r²SCAN+rVV10 against rev-vdW-DF2": {"on_each_member's_sign": {"agree": 2, "disagree": 0, "too_close_to_tell": 1}, "on_each_pair's_order": {"agree": 1, "disagree": 0, "too_close_to_tell": 2}, "mean_difference": -25.0, "mean_absolute_difference_as_percent_of_the_mean_size": 33.3, "mean_absolute_difference_in_changes_between_members_as_percent_of_their_mean_size": 50.0}, "optB88-vdW against rev-vdW-DF2": {"on_each_member's_sign": {"agree": 2, "disagree": 0, "too_close_to_tell": 1}, "on_each_pair's_order": {"agree": 3, "disagree": 0}, "mean_difference": 0.0, "mean_absolute_difference_as_percent_of_the_mean_size": 0.0, "mean_absolute_difference_in_changes_between_members_as_percent_of_their_mean_size": 0.0}, "RPBE against rev-vdW-DF2": {"on_each_member's_sign": {"agree": 1, "disagree": 0, "too_close_to_tell": 2}, "on_each_pair's_order": {"agree": 2, "disagree": 0, "too_close_to_tell": 1}, "mean_difference": -41.7, "mean_absolute_difference_as_percent_of_the_mean_size": 55.6, "mean_absolute_difference_in_changes_between_members_as_percent_of_their_mean_size": 50.0}}}]}